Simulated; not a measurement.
{"material": "P6₃/mmc MoSe₂(0001) on Fm-3m SnF₃(110)", "family": "junctions of semiconductors and insulators", "design": {"substrate": "SnF3", "film": "MoSe2", "fit": 1}, "method": "One abrupt interface between two stoichiometric slabs in vacuum, at 0 K, with the film strained to the substrate. Indices are on the axes of each space group's standard setting. Each crystal was relaxed beforehand in r²SCAN+rVV10 in VASP. The learned potential PET-MAD ranked its faces and endings, and with D3 chose the arrangement, and but for magnetic metals and some other magnets set the film's thinning and inner displacements and each slab's far face, which DFT holds as they are. r²SCAN+rVV10 in our DFT code (PAW, 480 eV, dipole correction) relaxed up to 6 Å on each side of the interface, and the same atoms of each slab alone, for up to three pairs of endings. The values are those of the pair with the highest work of separation less the cost of its two cuts, which is the potential's less what the bare slabs gain in DFT. Band edges are those of the unstrained bulk crystals in HSE06, plus any spin–orbit shift from r²SCAN in VASP, lined up by the atoms' potentials in each slab's middle, and followed to the interface along any field there.", "check_against_measurements": {"summary": "The valence offsets were compared with published measurements on 103 pairs, whatever face was measured, and the conduction offsets on 40, many of them derived from measured gaps. They were 0.91 and 0.93 eV off (root mean square). Half of the valence offsets were within 0.38 eV, but 19 missed by over 1 eV, and the worst by 3.9 eV. Sorted afterwards, those with a face that is said to be made neutral by a partly filled plane, or with a warning of a field, did no better than predicting no change, and those with a gap of over 6 eV were about 1.2 eV off. The work and the dipole are unchecked. About a fifth of the library was added after this comparison: most of its magnets, ordered alloys and semimetals, every crystal of over 24 atoms, and those with Pr, Nd or a noble gas.", "properties": {"valence offset": {"bar": "missed, with a mean error in a change of 0.92 eV, against a bar of 0.35 and 1.76 for predicting no change", "least_change_taken_as_resolved": "0.95 eV"}, "conduction offset": {"bar": "missed, with a mean error in a change of 0.70 eV, against a bar of 0.35 and 1.42 for predicting no change", "least_change_taken_as_resolved": "0.95 eV"}}}, "known_limit": "Our DFT code often warns that a k-mesh, which is shifted off Γ, lacks the crystal's symmetry. For 107 bulk crystals with that warning, the HSE06 gaps were within 0.1 eV of VASP's. Its effect on the slabs is untested.", "warnings": ["Nothing tests how far the two crystals would react in time, or whether this interface could be grown. Other faces, endings or oxygen contents can give very different values."], "caution": "Some of these results are doubtful; see the notes after them.", "substrate": {"formula": "SnF3", "space_group": "Fm-3m", "lattice_lengths_A": [8.683, 8.683, 8.683], "face": "(110)", "cells_in_the_ending": 1, "outer_planes_before_relaxing": "F₂, Sn₂F₂ at 1.7 Å (the cut goes through a plane of F₄, and leaves it partly filled, with F₂)", "on_the_relaxed_bare_face": "each element's outermost atom lies at a depth of 0.0 Å for F and 0.8 Å for Sn", "hse06_gap_eV": 3.97, "r2scan_rvv10_gap_without_spin_orbit_coupling_eV": 3.2, "spin_orbit_coupling_included": true, "bare_ionisation_energy_eV": 8.08, "bare_electron_affinity_eV": 4.1}, "film": {"formula": "MoSe2", "space_group": "P6_3/mmc", "lattice_lengths_A": [3.31, 3.31, 13.126], "face": "(0001)", "cells_in_the_ending": 1, "outer_planes_before_relaxing": "Se, Mo at 1.7 Å", "on_the_relaxed_bare_face": "each element's outermost atom lies at a depth of 0.0 Å for Se and 1.6 Å for Mo", "note": "The lattice lengths are the unstrained crystal's, and the bare levels the strained film's.", "hse06_gap_eV": 1.4, "r2scan_rvv10_gap_without_spin_orbit_coupling_eV": 1.0, "spin_orbit_coupling_included": true, "bare_ionisation_energy_eV": 5.43, "bare_electron_affinity_eV": 4.03}, "fit": "11 cells of MoSe₂(0001) on 2 of SnF₃(110), with [5-4-10] along [001], in 106.6 Å² and 228 atoms; the film is strained by +4.4% and −2.1% in the plane and −0.1% along its normal", "values": {"valence_offset_eV": 2.55, "conduction_offset_eV": -0.02, "work_of_separation_J_per_m2": 0.2, "shortest_distance_across_A": 3.1, "interface_dipole_eV": -0.09, "alignment": "between types I and II, as the two conduction edges are nearly level"}, "standard_errors": {}, "definitions": {"valence_offset_eV": "The film's valence edge less the substrate's.", "conduction_offset_eV": "The film's conduction edge less the substrate's.", "work_of_separation_J_per_m2": "The energy to part the interface into two relaxed slabs, with the film still strained.", "shortest_distance_across_A": "The shortest distance between an atom of the substrate and one of the film.", "interface_dipole_eV": "How far joining raises the film's levels against the substrate's, from where a common vacuum level puts them."}, "search": ["the learned potential PET-MAD, with D3's dispersion, relaxed 32 placings, and has a work of separation of 0.27 J/m² for this one", "SnF₃ ends, before relaxing and in one cell of its face, in F₂, Sn₂F₂ at 1.7 Å (the cut goes through a plane of F₄, and leaves it partly filled, with F₂)", "MoSe₂ ends, before relaxing and in one cell of its face, in Se, Mo at 1.7 Å"], "other_endings": [], "bonding": "shortest distance across 3.10 Å (Se–F, the film's atom first); contacts within 1.17 times their covalent radii and 0.7 Å of both atoms' shortest: none", "structure": {"cell_A": [[0.0, 8.683, 0.0], [-12.279, 0.0, 0.0], [0.0, 0.0, 56.0]], "symbols": "F F Sn Sn F F F F F F Sn Sn F F F F F F Sn Sn F F F F F F Sn Sn F F F F F F Sn Sn F F F F F F Sn Sn F F F F F F Sn Sn F F F F F F Sn Sn F F F F F F Sn Sn F F F F F F Sn Sn F F F F F F Sn Sn F F F F F F Sn Sn F F F F Se Mo Se Se Mo Se Se Mo Se Se Mo Se Se Mo Se Se Mo Se Se Mo Se Se Mo Se Se Mo Se Se Mo Se Se Mo Se Se Mo Se Se Mo Se Se Mo Se Se Mo Se Se Mo Se Se Mo Se Se Mo Se Se Mo Se Se Mo Se Se Mo Se Se Mo Se Se Mo Se Se Mo Se Se Mo Se Se Mo Se Se Mo Se Se Mo Se Se Mo Se Se Mo Se Se Mo Se Se Mo Se Se Mo Se Se Mo Se Se Mo Se Se Mo Se Se Mo Se Se Mo Se Se Mo Se Se Mo Se Se Mo Se Se Mo Se Se Mo Se Se Mo Se", "substrate_atoms": 96, "positions_from_the_learned_potential_A": [[-4.55, 0.11, 6.82], [-1.6, 0.1, 6.8], [-3.07, 4.09, 7.72], [-3.07, 8.51, 7.98], [-3.05, 1.73, 8.61], [-3.07, 6.51, 7.84], [-1.42, 4.35, 8.9], [-4.32, 4.38, 9.31], [-1.59, 8.11, 9.46], [-4.53, 8.11, 9.47], [-6.14, 8.39, 10.7], [-12.25, 4.06, 10.66], [-0.0, 6.45, 10.93], [-12.27, 1.58, 10.17], [-4.74, 0.0, 12.08], [-1.4, 0.0, 12.08], [-4.47, 4.34, 12.35], [-1.67, 4.34, 12.35], [-3.07, 4.34, 13.75], [-3.07, 0.0, 13.75], [-3.07, 2.36, 13.75], [-3.07, 6.32, 13.75], [-1.67, 4.34, 15.15], [-4.47, 4.34, 15.15], [-1.4, 0.0, 15.42], [-4.74, 0.0, 15.42], [-6.14, 0.0, 16.82], [-6.14, 4.34, 16.82], [-6.14, 6.7, 16.82], [-6.14, 1.98, 16.82], [-4.74, 0.0, 18.22], [-1.4, 0.0, 18.22], [-4.47, 4.34, 18.49], [-1.67, 4.34, 18.49], [-3.07, 3.93, 19.83], [-3.07, 8.39, 19.85], [-3.06, 1.99, 19.43], [-3.09, 5.7, 20.58], [-1.46, 3.49, 21.03], [-4.69, 3.46, 21.0], [-1.47, 0.41, 21.35], [-4.68, 0.37, 21.33], [-6.17, 0.08, 22.72], [-6.11, 4.22, 22.34], [-6.14, 5.94, 21.42], [-6.11, 2.26, 22.89], [-4.62, 4.61, 23.48], [-1.49, 4.71, 23.49], [-10.69, 0.11, 6.82], [-7.74, 0.1, 6.8], [-9.21, 4.09, 7.72], [-9.21, 8.51, 7.98], [-9.19, 1.73, 8.61], [-9.21, 6.51, 7.84], [-7.56, 4.35, 8.9], [-10.46, 4.38, 9.31], [-7.73, 8.11, 9.46], [-10.67, 8.11, 9.47], [-12.28, 8.39, 10.7], [-6.11, 4.06, 10.66], [-6.14, 6.45, 10.93], [-6.13, 1.58, 10.17], [-10.88, 0.0, 12.08], [-7.54, 0.0, 12.08], [-10.61, 4.34, 12.35], [-7.81, 4.34, 12.35], [-9.21, 4.34, 13.75], [-9.21, 0.0, 13.75], [-9.21, 2.36, 13.75], [-9.21, 6.32, 13.75], [-7.81, 4.34, 15.15], [-10.61, 4.34, 15.15], [-7.54, 0.0, 15.42], [-10.88, 0.0, 15.42], [0.0, 0.0, 16.82], [0.0, 4.34, 16.82], [0.0, 6.7, 16.82], [0.0, 1.98, 16.82], [-10.88, 0.0, 18.22], [-7.54, 0.0, 18.22], [-10.61, 4.34, 18.49], [-7.81, 4.34, 18.49], [-9.21, 3.94, 19.83], [-9.22, 8.4, 19.84], [-9.21, 2.01, 19.43], [-9.21, 5.72, 20.57], [-7.62, 3.5, 21.06], [-10.8, 3.51, 21.07], [-7.61, 0.43, 21.3], [-10.81, 0.46, 21.31], [-12.26, 0.13, 22.74], [-0.02, 4.27, 22.33], [-12.27, 5.95, 21.35], [-0.01, 2.31, 22.93], [-10.89, 4.7, 23.57], [-7.53, 4.62, 23.57], [-9.53, 6.27, 49.2], [-8.05, 7.57, 47.56], [-9.53, 6.27, 45.92], [-8.08, 7.56, 42.63], [-9.56, 6.27, 40.98], [-8.08, 7.57, 39.33], [-9.55, 6.26, 36.07], [-8.07, 7.55, 34.42], [-9.55, 6.26, 32.77], [-8.13, 7.56, 29.49], [-9.61, 6.26, 27.85], [-8.12, 7.55, 26.21], [-11.76, 8.64, 49.2], [-10.28, 1.25, 47.56], [-11.76, 8.64, 45.92], [-10.31, 1.25, 42.63], [-11.79, 8.64, 40.98], [-10.31, 1.25, 39.33], [-11.79, 8.63, 36.07], [-10.3, 1.24, 34.42], [-11.79, 8.63, 32.77], [-10.36, 1.24, 29.49], [-11.84, 8.63, 27.84], [-10.36, 1.25, 26.2], [-10.64, 3.12, 49.2], [-9.16, 4.41, 47.56], [-10.65, 3.11, 45.92], [-9.19, 4.41, 42.63], [-10.68, 3.11, 40.98], [-9.19, 4.41, 39.33], [-10.67, 3.1, 36.07], [-9.19, 4.4, 34.42], [-10.67, 3.1, 32.77], [-9.24, 4.41, 29.5], [-10.72, 3.1, 27.86], [-9.23, 4.4, 26.22], [-2.83, 7.85, 49.2], [-1.35, 0.46, 47.56], [-2.83, 7.85, 45.92], [-1.38, 0.46, 42.63], [-2.86, 7.85, 40.98], [-1.38, 0.46, 39.33], [-2.86, 7.84, 36.07], [-1.37, 0.45, 34.42], [-2.86, 7.84, 32.77], [-1.42, 0.45, 29.49], [-2.91, 7.84, 27.86], [-1.43, 0.46, 26.21], [-1.71, 2.33, 49.2], [-0.23, 3.62, 47.56], [-1.72, 2.33, 45.92], [-0.26, 3.62, 42.63], [-1.75, 2.33, 40.98], [-0.26, 3.62, 39.33], [-1.74, 2.31, 36.07], [-0.26, 3.61, 34.42], [-1.74, 2.31, 32.77], [-0.31, 3.61, 29.49], [-1.79, 2.32, 27.86], [-0.31, 3.61, 26.22], [-0.6, 5.48, 49.2], [-11.39, 6.78, 47.56], [-0.6, 5.48, 45.92], [-11.42, 6.78, 42.63], [-0.63, 5.48, 40.98], [-11.43, 6.78, 39.33], [-0.62, 5.47, 36.07], [-11.42, 6.77, 34.42], [-0.62, 5.47, 32.77], [-11.48, 6.77, 29.48], [-0.68, 5.48, 27.85], [-11.48, 6.76, 26.2], [-6.18, 7.06, 49.2], [-4.7, 8.36, 47.56], [-6.18, 7.06, 45.92], [-4.73, 8.35, 42.63], [-6.21, 7.06, 40.98], [-4.73, 8.36, 39.33], [-6.21, 7.05, 36.07], [-4.72, 8.34, 34.42], [-6.21, 7.05, 32.77], [-4.77, 8.35, 29.5], [-6.26, 7.06, 27.86], [-4.77, 8.35, 26.22], [-5.06, 1.54, 49.2], [-3.58, 2.83, 47.56], [-5.06, 1.54, 45.92], [-3.61, 2.83, 42.63], [-5.09, 1.54, 40.98], [-3.61, 2.83, 39.33], [-5.09, 1.52, 36.07], [-3.61, 2.82, 34.42], [-5.09, 1.53, 32.77], [-3.66, 2.82, 29.5], [-5.14, 1.53, 27.86], [-3.66, 2.83, 26.21], [-3.94, 4.69, 49.2], [-2.46, 5.99, 47.56], [-3.95, 4.69, 45.92], [-2.49, 5.99, 42.63], [-3.98, 4.69, 40.98], [-2.5, 5.99, 39.33], [-3.97, 4.68, 36.07], [-2.49, 5.98, 34.42], [-3.97, 4.68, 32.77], [-2.54, 5.98, 29.5], [-4.02, 4.69, 27.86], [-2.55, 5.98, 26.21], [-8.41, 0.75, 49.2], [-6.93, 2.04, 47.56], [-8.41, 0.75, 45.92], [-6.96, 2.04, 42.63], [-8.44, 0.75, 40.98], [-6.96, 2.04, 39.33], [-8.44, 0.74, 36.07], [-6.96, 2.03, 34.42], [-8.44, 0.74, 32.77], [-7.01, 2.03, 29.49], [-8.49, 0.74, 27.85], [-7.01, 2.04, 26.22], [-7.29, 3.9, 49.2], [-5.81, 5.2, 47.56], [-7.3, 3.9, 45.92], [-5.84, 5.2, 42.63], [-7.33, 3.9, 40.98], [-5.84, 5.2, 39.33], [-7.32, 3.89, 36.07], [-5.84, 5.19, 34.42], [-7.32, 3.89, 32.77], [-5.89, 5.2, 29.5], [-7.38, 3.9, 27.86], [-5.89, 5.2, 26.24]], "relaxed_positions_A": [[-4.55, 0.11, 6.82], [-1.6, 0.1, 6.8], [-3.07, 4.09, 7.72], [-3.07, 8.51, 7.98], [-3.05, 1.73, 8.61], [-3.07, 6.51, 7.84], [-1.42, 4.35, 8.9], [-4.32, 4.38, 9.31], [-1.59, 8.11, 9.46], [-4.53, 8.11, 9.47], [-6.14, 8.39, 10.7], [-12.25, 4.06, 10.66], [-0.0, 6.45, 10.93], [-12.27, 1.58, 10.17], [-4.74, 0.0, 12.08], [-1.4, 0.0, 12.08], [-4.47, 4.34, 12.35], [-1.67, 4.34, 12.35], [-3.07, 4.34, 13.75], [-3.07, 0.0, 13.75], [-3.07, 2.36, 13.75], [-3.07, 6.32, 13.75], [-1.67, 4.34, 15.15], [-4.47, 4.34, 15.15], [-1.4, 0.0, 15.42], [-4.74, 0.0, 15.42], [-6.14, 0.0, 16.82], [-6.14, 4.34, 16.82], [-6.14, 6.7, 16.82], [-6.14, 1.98, 16.82], [-4.74, 0.0, 18.22], [-1.4, 0.0, 18.22], [-4.47, 4.34, 18.49], [-1.67, 4.34, 18.49], [-3.07, 3.94, 19.83], [-3.06, 8.43, 19.87], [-3.06, 2.0, 19.45], [-3.08, 5.7, 20.59], [-1.47, 3.49, 21.02], [-4.68, 3.47, 20.99], [-1.48, 0.43, 21.35], [-4.67, 0.39, 21.32], [-6.17, 0.09, 22.7], [-6.11, 4.22, 22.33], [-6.14, 5.89, 21.36], [-6.11, 2.25, 22.87], [-4.61, 4.61, 23.45], [-1.49, 4.72, 23.45], [-10.69, 0.11, 6.82], [-7.74, 0.1, 6.8], [-9.21, 4.09, 7.72], [-9.21, 8.51, 7.98], [-9.19, 1.73, 8.61], [-9.21, 6.51, 7.84], [-7.56, 4.35, 8.9], [-10.46, 4.38, 9.31], [-7.73, 8.11, 9.46], [-10.67, 8.11, 9.47], [-12.28, 8.39, 10.7], [-6.11, 4.06, 10.66], [-6.14, 6.45, 10.93], [-6.13, 1.58, 10.17], [-10.88, 0.0, 12.08], [-7.54, 0.0, 12.08], [-10.61, 4.34, 12.35], [-7.81, 4.34, 12.35], [-9.21, 4.34, 13.75], [-9.21, 0.0, 13.75], [-9.21, 2.36, 13.75], [-9.21, 6.32, 13.75], [-7.81, 4.34, 15.15], [-10.61, 4.34, 15.15], [-7.54, 0.0, 15.42], [-10.88, 0.0, 15.42], [0.0, 0.0, 16.82], [0.0, 4.34, 16.82], [0.0, 6.7, 16.82], [0.0, 1.98, 16.82], [-10.88, 0.0, 18.22], [-7.54, 0.0, 18.22], [-10.61, 4.34, 18.49], [-7.81, 4.34, 18.49], [-9.21, 3.96, 19.84], [-9.22, 8.45, 19.86], [-9.21, 2.02, 19.44], [-9.2, 5.72, 20.58], [-7.62, 3.5, 21.04], [-10.79, 3.51, 21.06], [-7.61, 0.46, 21.28], [-10.81, 0.48, 21.3], [-12.25, 0.15, 22.73], [-0.02, 4.26, 22.33], [-12.27, 5.9, 21.29], [-0.01, 2.31, 22.91], [-10.88, 4.7, 23.53], [-7.54, 4.61, 23.54], [-9.57, 6.34, 49.14], [-8.09, 7.64, 47.5], [-9.57, 6.34, 45.86], [-8.12, 7.63, 42.57], [-9.6, 6.34, 40.92], [-8.12, 7.64, 39.27], [-9.6, 6.33, 36.01], [-8.12, 7.62, 34.36], [-9.6, 6.33, 32.71], [-8.13, 7.56, 29.46], [-9.61, 6.26, 27.82], [-8.13, 7.56, 26.18], [-11.8, 8.71, 49.14], [-10.32, 1.32, 47.5], [-11.81, 8.71, 45.86], [-10.35, 1.32, 42.57], [-11.84, 8.71, 40.92], [-10.35, 1.32, 39.27], [-11.83, 8.7, 36.01], [-10.35, 1.31, 34.36], [-11.83, 8.7, 32.71], [-10.36, 1.24, 29.46], [-11.84, 8.63, 27.81], [-10.36, 1.25, 26.17], [-10.69, 3.19, 49.14], [-9.21, 4.48, 47.5], [-10.69, 3.18, 45.86], [-9.24, 4.48, 42.57], [-10.72, 3.18, 40.92], [-9.24, 4.48, 39.27], [-10.72, 3.17, 36.01], [-9.23, 4.47, 34.36], [-10.72, 3.17, 32.71], [-9.25, 4.41, 29.47], [-10.73, 3.11, 27.82], [-9.24, 4.4, 26.18], [-2.87, 7.92, 49.14], [-1.39, 0.53, 47.5], [-2.88, 7.92, 45.86], [-1.42, 0.53, 42.57], [-2.91, 7.92, 40.92], [-1.42, 0.53, 39.27], [-2.9, 7.91, 36.01], [-1.42, 0.52, 34.36], [-2.9, 7.91, 32.71], [-1.43, 0.46, 29.46], [-2.91, 7.84, 27.83], [-1.44, 0.46, 26.18], [-1.76, 2.4, 49.14], [-0.28, 3.69, 47.5], [-1.76, 2.4, 45.86], [-0.31, 3.69, 42.57], [-1.79, 2.4, 40.92], [-0.31, 3.69, 39.27], [-1.79, 2.38, 36.01], [-0.3, 3.68, 34.36], [-1.79, 2.38, 32.71], [-0.31, 3.62, 29.47], [-1.8, 2.33, 27.83], [-0.31, 3.61, 26.19], [-0.64, 5.55, 49.14], [-11.44, 6.85, 47.5], [-0.64, 5.55, 45.86], [-11.47, 6.85, 42.57], [-0.67, 5.55, 40.92], [-11.47, 6.85, 39.27], [-0.67, 5.54, 36.01], [-11.47, 6.84, 34.36], [-0.67, 5.54, 32.71], [-11.48, 6.77, 29.46], [-0.69, 5.48, 27.82], [-11.48, 6.76, 26.17], [-6.22, 7.13, 49.14], [-4.74, 8.43, 47.5], [-6.22, 7.13, 45.86], [-4.77, 8.42, 42.57], [-6.25, 7.13, 40.92], [-4.77, 8.43, 39.27], [-6.25, 7.12, 36.01], [-4.77, 8.41, 34.36], [-6.25, 7.12, 32.71], [-4.78, 8.35, 29.47], [-6.27, 7.06, 27.83], [-4.77, 8.35, 26.19], [-5.11, 1.61, 49.14], [-3.62, 2.9, 47.5], [-5.11, 1.61, 45.86], [-3.66, 2.9, 42.57], [-5.14, 1.61, 40.92], [-3.66, 2.9, 39.27], [-5.13, 1.6, 36.01], [-3.65, 2.89, 34.36], [-5.13, 1.6, 32.71], [-3.66, 2.83, 29.47], [-5.14, 1.54, 27.83], [-3.66, 2.83, 26.18], [-3.99, 4.76, 49.14], [-2.51, 6.06, 47.5], [-3.99, 4.76, 45.86], [-2.54, 6.06, 42.57], [-4.02, 4.76, 40.92], [-2.54, 6.06, 39.27], [-4.02, 4.75, 36.01], [-2.54, 6.05, 34.36], [-4.02, 4.75, 32.71], [-2.54, 5.98, 29.47], [-4.03, 4.69, 27.83], [-2.55, 5.98, 26.18], [-8.45, 0.82, 49.14], [-6.97, 2.11, 47.5], [-8.46, 0.82, 45.86], [-7.0, 2.11, 42.57], [-8.49, 0.82, 40.92], [-7.0, 2.11, 39.27], [-8.48, 0.81, 36.01], [-7.0, 2.1, 34.36], [-8.48, 0.81, 32.71], [-7.01, 2.03, 29.47], [-8.5, 0.74, 27.82], [-7.01, 2.04, 26.18], [-7.34, 3.98, 49.14], [-5.86, 5.27, 47.5], [-7.34, 3.97, 45.86], [-5.89, 5.27, 42.57], [-7.37, 3.97, 40.92], [-5.89, 5.27, 39.27], [-7.37, 3.96, 36.01], [-5.88, 5.26, 34.36], [-7.37, 3.96, 32.71], [-5.9, 5.2, 29.47], [-7.38, 3.9, 27.83], [-5.9, 5.2, 26.2]], "largest_force_eV_per_A": 0.066}, "notes_on_the_results": {"warnings": ["SnF₃'s bare levels, and so the dipole, are those of its partly filled plane, and may be far from a real surface's. So may the line-up, where the crystals hardly bond.", "The joined cell has rearranged, moving an atom of F in SnF₃ by 1.9 Å, and another search could end elsewhere.", "Alone, the slab of SnF₃ has rearranged, moving an atom of F by 1.8 Å, much as in the joined cell. Its bare levels are that slab's, and the work is measured against it."]}, "run_times": ["structure search with the learned potential PET-MAD and D3 (228 atoms): 860 s on 16 vCPUs (AMD EPYC).", "r²SCAN+rVV10 potentials and edges of a bulk crystal in our DFT code, 2 runs (6 to 8 atoms): 5 s each on 16 vCPUs (AMD EPYC).", "HSE06 band edges of a bulk crystal in our DFT code, 2 runs (6 to 8 atoms): 7 to 9 s each on 16 vCPUs (AMD EPYC).", "r²SCAN+rVV10 relaxation of a slab in our DFT code, 3 runs (96 to 228 atoms): 62 to 706 s each on 16 vCPUs (AMD EPYC).", "r²SCAN+rVV10 single point of a slab in our DFT code (228 atoms): 526 s on 60 vCPUs (Intel Xeon).", "r²SCAN+rVV10 single point of a slab in our DFT code, 2 runs (96 to 132 atoms): 49 to 53 s each on 16 vCPUs (AMD EPYC)."]}